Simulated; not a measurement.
{"material": "Cmce Ga(001) on Pnma La₂TiO₅(001)", "family": "metals on semiconductors and insulators", "design": {"substrate": "La2TiO5", "film": "Ga", "fit": 1}, "method": "One abrupt interface between two stoichiometric slabs in vacuum, at 0 K, with the film strained to the substrate. Indices are on the axes of each space group's standard setting. Each crystal was relaxed beforehand in r²SCAN+rVV10 in VASP. The learned potential PET-MAD ranked its faces and endings, and with D3 chose the arrangement, and but for magnetic metals and some other magnets set the film's thinning and inner displacements and each slab's far face, which DFT holds as they are. r²SCAN+rVV10 in our DFT code (PAW, 480 eV, dipole correction) relaxed up to 6 Å on each side of the interface, and the same atoms of each slab alone, for up to three pairs of endings. The values are those of the pair with the highest work of separation less the cost of its two cuts, which is the potential's less what the bare slabs gain in DFT. Band edges are those of the unstrained bulk crystals in HSE06, plus any spin–orbit shift from r²SCAN in VASP, lined up by the atoms' potentials in each slab's middle, and followed to the interface along any field there.", "check_against_measurements": {"summary": "The barriers were compared with published measurements on 249 pairs, whatever face was measured and with a pair's two barriers related by its measured gap, and were 0.45 eV off for electrons and 0.53 for holes (root mean square), with the largest misses on wide gaps. Their differences between two substrates under one metal beat predicting none, though for electrons only narrowly without the gaps of over 5 eV, but those between two metals on one substrate didn't: they were 0.44 eV off against 0.38, though 70% of those measured at 0.2 eV or more had the right sign. The works were compared with those of 62 pairs, mostly from liquid drops on ceramics or glass and then raised by 28% (the median by which the solid metals' calculated surface energies exceed their liquids' measured surface tensions), and were 0.76 J/m² too high on average, most of all on nitrides, SiC and diamond, and their differences were worse than predicting none (1.04 against 0.54 J/m²). The dipole is unchecked. Where two metals' barriers were calculated to differ by 0.65 eV or more, the measured difference was typically a third of that, so a ranking of metals is the calculation's, and may not hold in real contacts. The 25 electron barriers that were calculated at 0.6 eV or less, with 1.5 eV or more for holes, were 0.5 eV too low on average. About a fifth of the library was added after this comparison: most of its magnets, ordered alloys and semimetals, every crystal of over 24 atoms, and those with Pr, Nd or a noble gas. Eleven electron barriers with those metals, seven of them Cr's, were then 0.77 eV off, or 0.43 without Cr on BN, which was 2.2 eV too low. Three more were stopped unfinished.", "properties": {"electron barrier": {"bar": "missed, with an error in a change of substrate of 0.63 eV, against a bar of 0.40 and 1.31 for predicting no change", "least_change_taken_as_resolved": "0.65 eV"}, "hole barrier": {"bar": "missed, with an error in a change of substrate of 0.80 eV, against a bar of 0.40 and 1.71 for predicting no change", "least_change_taken_as_resolved": "0.8 eV"}}, "failed": {"a barrier's change between two metals on one substrate": "an error of 0.44 eV, against a bar of 0.40 and 0.38 for predicting no change", "work of separation": "an error in a change of 1.04 J/m², against a bar of 0.45 and 0.54 for predicting no change"}}, "known_limit": "Against measurements of liquid metals on crystals with a gap, this method's works of separation did worse than predicting no change. They are those of ideal, clean faces, and can be many times the measured ones, above all on diamond, SiC and nitrides.", "warnings": ["Only those faces of La₂TiO₅ that have small cells were tried, so it may have one of lower energy.", "Nothing tests how far the two crystals would react in time, or whether this interface could be grown. Other faces, endings or oxygen contents can give very different values."], "caution": "Some of these results are doubtful; see the notes after them.", "substrate": {"formula": "La2TiO5", "space_group": "Pnma", "lattice_lengths_A": [10.996, 3.919, 11.378], "face": "(001)", "cells_in_the_ending": 1, "outer_planes_before_relaxing": "O, La at 0.3 Å, TiO₂ at 1.0 Å, O at 1.5 Å", "on_the_relaxed_bare_face": "each element's outermost atom lies at a depth of 0.0 Å for O, 0.2 Å for La and 0.9 Å for Ti", "hse06_gap_eV": 5.09, "r2scan_rvv10_gap_without_spin_orbit_coupling_eV": 3.82, "spin_orbit_coupling_included": true, "bare_ionisation_energy_eV": 6.12, "bare_electron_affinity_eV": 1.02}, "film": {"formula": "Ga", "space_group": "Cmce", "lattice_lengths_A": [4.465, 7.564, 4.483], "face": "(001)", "cells_in_the_ending": 1, "outer_planes_before_relaxing": "Ga, Ga at 0.8 Å, Ga at 2.2 Å, Ga at 3.0 Å", "note": "The lattice lengths are the unstrained crystal's, and the bare levels the strained film's.", "bare_work_function_eV": 4.25}, "fit": "5 cells of Ga(001) on 2 of La₂TiO₅(001), with [3-10] along [010], in 86.2 Å² and 188 atoms; the film is strained by +2.4% and −0.3% in the plane and −0.5% along its normal", "values": {"electron_barrier_eV": 1.14, "hole_barrier_eV": 3.95, "work_of_separation_J_per_m2": 1.04, "shortest_distance_across_A": 1.93, "interface_dipole_eV": 2.08}, "standard_errors": {}, "definitions": {"electron_barrier_eV": "The substrate's conduction edge less the Fermi level.", "hole_barrier_eV": "The Fermi level less the substrate's valence edge.", "work_of_separation_J_per_m2": "The energy to part the interface into two relaxed slabs, with the film still strained.", "shortest_distance_across_A": "The shortest distance between an atom of the substrate and one of the film.", "interface_dipole_eV": "How far joining raises the film's levels against the substrate's, from where a common vacuum level puts them."}, "search": ["the learned potential PET-MAD, with D3's dispersion, relaxed 48 placings of 3 pairs of endings, and has a work of separation of 1.03 J/m² for this one", "La₂TiO₅ ends, before relaxing and in one cell of its face, in O, La at 0.3 Å, TiO₂ at 1.0 Å, O at 1.5 Å", "Ga ends, before relaxing and in one cell of its face, in Ga, Ga at 0.8 Å, Ga at 2.2 Å, Ga at 3.0 Å"], "other_endings": ["in the same DFT with La₂TiO₅ ending in La, O at 0.3 Å, TiO₂ at 2.0 Å, O at 2.6 Å, which ranks 0.49 J/m² behind: electron barrier 2.36 eV, hole barrier 2.74 eV, dipole +2.54 eV and work of separation 0.60 J/m², with a bare ionisation energy of 4.45 eV for La₂TiO₅ and Ga–O nearest across (its joined cell's furthest atom, of O, moved 1.93 Å; less sure, for a rearranged joined cell)", "in the same DFT with La₂TiO₅ ending in O, La at 0.5 Å, O at 0.8 Å, TiO at 2.6 Å (the cut goes through a plane of TiO₂, and leaves it partly filled, with O), which ranks 0.51 J/m² behind: electron barrier 0.76 eV, hole barrier 4.33 eV, dipole +2.92 eV and work of separation 0.64 J/m², with a bare ionisation energy of 5.66 eV for La₂TiO₅ and Ga–O nearest across (its joined cell's furthest atom, of O, moved 1.21 Å; less sure, for a rearranged joined cell)"], "bonding": "shortest distance across 1.93 Å (Ga–O, the film's atom first); contacts within 1.17 times their covalent radii and 0.7 Å of both atoms' shortest: Ga–O 4.6 per nm² at 1.93–2.01 Å, Ga–Ti 1.2 per nm² at 2.97 Å, Ga–La 3.5 per nm² at 3.12–3.70 Å", "structure": {"cell_A": [[-7.839, 0.0, 0.0], [-3.919, -10.996, 0.0], [0.0, 0.0, 48.0]], "symbols": "O La O O Ti O La O O La O Ti O O La O O La O O Ti O La O O La O Ti O O La O O La O O Ti O La O O La O Ti O O La O O La O O Ti O La O O La O Ti O O La O O La O O Ti O La O O La O Ti O O La O O La O O Ti O La O O La O Ti O O La O O La O O Ti O La O O La O Ti O O La O O La O O Ti O La O O La O Ti O O La O Ga Ga Ga Ga Ga Ga Ga Ga Ga Ga Ga Ga Ga Ga Ga Ga Ga Ga Ga Ga Ga Ga Ga Ga Ga Ga Ga Ga Ga Ga Ga Ga Ga Ga Ga Ga Ga Ga Ga Ga Ga Ga Ga Ga Ga Ga Ga Ga Ga Ga Ga Ga Ga Ga Ga Ga Ga Ga Ga Ga", "substrate_atoms": 128, "positions_from_the_learned_potential_A": [[-4.9, -8.48, 6.58], [-6.86, -7.16, 6.8], [-4.89, -5.76, 7.44], [-4.89, -2.21, 7.15], [-6.87, -2.04, 7.58], [-6.86, -0.44, 8.28], [-4.9, -9.87, 8.48], [-6.86, -8.49, 8.71], [-6.86, -3.08, 9.01], [-4.89, -4.58, 9.31], [-6.85, -5.82, 10.1], [-6.84, -7.57, 10.38], [-4.9, -8.06, 10.4], [-4.9, -0.07, 10.65], [-6.86, -1.46, 11.07], [-4.9, -2.99, 11.39], [-6.86, -7.99, 12.17], [-4.9, -9.5, 12.48], [-6.86, -10.9, 12.94], [-6.86, -2.88, 13.2], [-4.9, -3.37, 13.23], [-4.9, -5.09, 13.71], [-6.86, -6.55, 14.22], [-4.9, -7.91, 14.38], [-4.9, -2.41, 14.86], [-6.86, -1.05, 15.03], [-4.9, -10.59, 15.53], [-4.9, -8.87, 16.01], [-6.86, -8.38, 16.05], [-6.86, -5.41, 16.31], [-4.9, -4.0, 16.77], [-6.86, -2.49, 17.08], [-4.9, -8.5, 17.86], [-6.86, -6.99, 18.16], [-4.9, -5.59, 18.63], [-4.9, -2.61, 18.89], [-6.86, -2.13, 18.92], [-6.86, -0.41, 19.4], [-4.9, -9.94, 19.91], [-6.86, -8.59, 20.07], [-6.86, -3.09, 20.55], [-4.9, -4.45, 20.72], [-6.86, -5.91, 21.22], [-6.86, -7.63, 21.7], [-4.9, -8.11, 21.74], [-4.9, -0.09, 21.99], [-6.86, -1.49, 22.46], [-4.9, -3.0, 22.77], [-6.86, -8.0, 23.54], [-4.91, -9.55, 23.89], [-6.87, -10.88, 24.24], [-6.85, -3.75, 24.41], [-4.8, -3.41, 24.58], [-4.62, -5.05, 25.33], [-6.82, -6.2, 25.25], [-5.08, -7.85, 25.93], [-5.1, -2.32, 26.05], [-6.84, -0.77, 26.72], [-5.0, -10.5, 26.55], [-4.88, -8.94, 27.37], [-6.8, -8.74, 27.99], [-6.81, -5.32, 27.33], [-4.96, -4.07, 27.88], [-6.96, -2.65, 28.25], [-8.82, -8.48, 6.58], [-2.94, -7.16, 6.8], [-8.81, -5.76, 7.44], [-0.97, -2.21, 7.15], [-2.95, -2.04, 7.58], [-2.94, -0.44, 8.28], [-8.82, -9.87, 8.48], [-10.78, -8.49, 8.71], [-2.94, -3.08, 9.01], [-8.81, -4.58, 9.31], [-2.93, -5.82, 10.1], [-2.93, -7.57, 10.38], [-8.82, -8.06, 10.4], [-0.98, -0.07, 10.65], [-2.94, -1.46, 11.07], [-8.82, -2.99, 11.39], [-2.94, -7.99, 12.17], [-8.82, -9.5, 12.48], [-10.78, -10.9, 12.94], [-2.94, -2.88, 13.2], [-8.82, -3.37, 13.23], [-8.82, -5.09, 13.71], [-2.94, -6.55, 14.22], [-8.82, -7.91, 14.38], [-0.98, -2.41, 14.86], [-2.94, -1.05, 15.03], [-8.82, -10.59, 15.53], [-8.82, -8.87, 16.01], [-10.78, -8.38, 16.05], [-2.94, -5.41, 16.31], [-8.82, -4.0, 16.77], [-2.94, -2.49, 17.08], [-8.82, -8.5, 17.86], [-2.94, -6.99, 18.16], [-8.82, -5.59, 18.63], [-0.98, -2.61, 18.89], [-2.94, -2.13, 18.92], [-2.94, -0.41, 19.4], [-8.82, -9.94, 19.91], [-10.78, -8.59, 20.07], [-2.94, -3.09, 20.55], [-8.82, -4.45, 20.72], [-2.94, -5.91, 21.22], [-2.94, -7.63, 21.7], [-8.82, -8.11, 21.74], [-0.98, -0.09, 21.99], [-2.94, -1.49, 22.46], [-8.82, -3.0, 22.77], [-2.94, -8.01, 23.59], [-8.81, -9.54, 23.88], [-6.83, -0.01, 24.37], [-2.97, -2.84, 24.56], [-8.71, -3.45, 24.55], [-9.06, -5.07, 25.28], [-2.93, -6.74, 25.73], [-8.61, -7.84, 26.0], [-8.62, -2.3, 25.98], [-2.93, -1.1, 26.29], [-8.68, -10.49, 26.74], [-8.69, -8.87, 27.47], [-10.81, -8.75, 27.39], [-2.94, -5.56, 27.81], [-8.77, -4.13, 27.74], [-2.89, -2.61, 28.13], [-5.05, -4.63, 41.37], [-3.62, -2.52, 41.42], [-5.22, -6.51, 39.4], [-2.6, -1.98, 38.88], [-4.54, -5.11, 37.23], [-3.33, -3.07, 36.54], [-5.29, -6.37, 35.05], [-2.62, -1.79, 34.36], [-4.52, -5.19, 32.77], [-3.42, -3.02, 32.13], [-5.28, -6.18, 30.47], [-2.67, -1.81, 29.85], [-5.05, -9.03, 41.37], [-3.62, -6.92, 41.42], [-5.22, -10.9, 39.4], [-2.6, -6.38, 38.88], [-4.54, -9.51, 37.23], [-3.33, -7.47, 36.54], [-5.29, -10.77, 35.05], [-2.55, -6.25, 34.3], [-4.55, -9.7, 32.69], [-3.37, -7.59, 32.05], [-5.33, -10.62, 30.24], [-2.86, -5.95, 29.71], [-1.13, -2.43, 41.37], [-7.54, -0.32, 41.42], [-9.14, -4.31, 39.4], [-10.44, -10.78, 38.88], [-8.46, -2.91, 37.23], [-7.25, -0.87, 36.54], [-9.21, -4.17, 35.05], [-10.45, -10.59, 34.38], [-8.51, -2.95, 32.94], [-7.2, -0.98, 32.14], [-9.28, -4.1, 30.81], [-10.69, -10.14, 30.09], [-8.97, -6.83, 41.37], [-7.54, -4.72, 41.42], [-9.14, -8.71, 39.4], [-6.52, -4.18, 38.88], [-8.46, -7.31, 37.23], [-7.25, -5.27, 36.54], [-9.21, -8.57, 35.05], [-6.48, -4.03, 34.32], [-8.49, -7.38, 32.69], [-7.18, -5.29, 32.06], [-9.3, -8.05, 30.25], [-7.12, -2.86, 30.16], [-5.05, -0.23, 41.37], [-7.54, -9.12, 41.42], [-5.22, -2.11, 39.4], [-6.52, -8.58, 38.88], [-4.54, -0.71, 37.23], [-7.25, -9.67, 36.54], [-5.29, -1.97, 35.05], [-6.51, -8.41, 34.27], [-4.57, -0.69, 32.84], [-7.18, -9.72, 32.02], [-5.17, -1.26, 30.41], [-6.72, -8.18, 29.9]], "relaxed_positions_A": [[-4.9, -8.48, 6.58], [-6.86, -7.16, 6.8], [-4.89, -5.76, 7.44], [-4.89, -2.21, 7.15], [-6.87, -2.04, 7.58], [-6.86, -0.44, 8.28], [-4.9, -9.87, 8.48], [-6.86, -8.49, 8.71], [-6.86, -3.08, 9.01], [-4.89, -4.58, 9.31], [-6.85, -5.82, 10.1], [-6.84, -7.57, 10.38], [-4.9, -8.06, 10.4], [-4.9, -0.07, 10.65], [-6.86, -1.46, 11.07], [-4.9, -2.99, 11.39], [-6.86, -7.99, 12.17], [-4.9, -9.5, 12.48], [-6.86, -10.9, 12.94], [-6.86, -2.88, 13.2], [-4.9, -3.37, 13.23], [-4.9, -5.09, 13.71], [-6.86, -6.55, 14.22], [-4.9, -7.91, 14.38], [-4.9, -2.41, 14.86], [-6.86, -1.05, 15.03], [-4.9, -10.59, 15.53], [-4.9, -8.87, 16.01], [-6.86, -8.38, 16.05], [-6.86, -5.41, 16.31], [-4.9, -4.0, 16.77], [-6.86, -2.49, 17.08], [-4.9, -8.5, 17.86], [-6.86, -6.99, 18.16], [-4.9, -5.59, 18.63], [-4.9, -2.61, 18.89], [-6.86, -2.13, 18.92], [-6.86, -0.41, 19.4], [-4.9, -9.94, 19.91], [-6.86, -8.59, 20.07], [-6.86, -3.09, 20.55], [-4.9, -4.45, 20.72], [-6.86, -5.91, 21.22], [-6.86, -7.63, 21.7], [-4.9, -8.11, 21.74], [-4.9, -0.09, 21.99], [-6.86, -1.49, 22.46], [-4.9, -3.0, 22.77], [-6.86, -7.99, 23.54], [-4.91, -9.55, 23.91], [-6.87, -10.88, 24.22], [-6.85, -3.72, 24.43], [-4.82, -3.43, 24.59], [-4.61, -5.09, 25.25], [-6.82, -6.19, 25.28], [-5.08, -7.86, 25.94], [-5.08, -2.34, 26.06], [-6.84, -0.79, 26.71], [-5.0, -10.5, 26.52], [-4.89, -8.96, 27.38], [-6.82, -8.78, 27.96], [-6.77, -5.31, 27.33], [-4.94, -4.04, 27.94], [-6.97, -2.63, 28.25], [-8.82, -8.48, 6.58], [-2.94, -7.16, 6.8], [-8.81, -5.76, 7.44], [-0.97, -2.21, 7.15], [-2.95, -2.04, 7.58], [-2.94, -0.44, 8.28], [-8.82, -9.87, 8.48], [-10.78, -8.49, 8.71], [-2.94, -3.08, 9.01], [-8.81, -4.58, 9.31], [-2.93, -5.82, 10.1], [-2.93, -7.57, 10.38], [-8.82, -8.06, 10.4], [-0.98, -0.07, 10.65], [-2.94, -1.46, 11.07], [-8.82, -2.99, 11.39], [-2.94, -7.99, 12.17], [-8.82, -9.5, 12.48], [-10.78, -10.9, 12.94], [-2.94, -2.88, 13.2], [-8.82, -3.37, 13.23], [-8.82, -5.09, 13.71], [-2.94, -6.55, 14.22], [-8.82, -7.91, 14.38], [-0.98, -2.41, 14.86], [-2.94, -1.05, 15.03], [-8.82, -10.59, 15.53], [-8.82, -8.87, 16.01], [-10.78, -8.38, 16.05], [-2.94, -5.41, 16.31], [-8.82, -4.0, 16.77], [-2.94, -2.49, 17.08], [-8.82, -8.5, 17.86], [-2.94, -6.99, 18.16], [-8.82, -5.59, 18.63], [-0.98, -2.61, 18.89], [-2.94, -2.13, 18.92], [-2.94, -0.41, 19.4], [-8.82, -9.94, 19.91], [-10.78, -8.59, 20.07], [-2.94, -3.09, 20.55], [-8.82, -4.45, 20.72], [-2.94, -5.91, 21.22], [-2.94, -7.63, 21.7], [-8.82, -8.11, 21.74], [-0.98, -0.09, 21.99], [-2.94, -1.49, 22.46], [-8.82, -3.0, 22.77], [-2.94, -8.02, 23.59], [-8.81, -9.54, 23.92], [-6.83, -0.01, 24.35], [-2.96, -2.86, 24.57], [-8.74, -3.45, 24.56], [-9.05, -5.09, 25.29], [-2.94, -6.74, 25.77], [-8.62, -7.84, 26.01], [-8.62, -2.29, 25.97], [-2.94, -1.1, 26.3], [-8.7, -10.49, 26.69], [-8.7, -8.89, 27.48], [-10.82, -8.78, 27.41], [-2.95, -5.55, 27.79], [-8.76, -4.12, 27.74], [-2.85, -2.6, 28.1], [-5.08, -4.63, 41.37], [-3.65, -2.53, 41.42], [-5.25, -6.51, 39.4], [-2.64, -1.99, 38.88], [-4.57, -5.12, 37.24], [-3.36, -3.08, 36.54], [-5.32, -6.38, 35.06], [-2.62, -1.8, 34.34], [-4.55, -5.23, 32.78], [-3.49, -3.06, 32.11], [-5.25, -6.22, 30.49], [-2.58, -1.83, 29.86], [-5.08, -9.03, 41.37], [-3.65, -6.93, 41.42], [-5.25, -10.91, 39.4], [-2.64, -6.39, 38.88], [-4.57, -9.52, 37.24], [-3.36, -7.47, 36.54], [-5.32, -10.77, 35.06], [-2.55, -6.25, 34.27], [-4.57, -9.71, 32.73], [-3.41, -7.59, 32.07], [-5.28, -10.62, 30.27], [-2.84, -5.98, 29.71], [-1.16, -2.44, 41.37], [-7.57, -0.33, 41.42], [-9.17, -4.31, 39.4], [-10.47, -10.78, 38.88], [-8.49, -2.92, 37.24], [-7.28, -0.88, 36.54], [-9.24, -4.18, 35.06], [-10.44, -10.59, 34.33], [-8.53, -3.01, 32.94], [-7.22, -1.01, 32.14], [-9.31, -4.09, 30.81], [-10.59, -10.19, 30.15], [-9.0, -6.83, 41.37], [-7.57, -4.73, 41.42], [-9.17, -8.71, 39.4], [-6.55, -4.19, 38.88], [-8.49, -7.32, 37.24], [-7.28, -5.27, 36.54], [-9.24, -8.57, 35.06], [-6.49, -4.03, 34.28], [-8.48, -7.39, 32.71], [-7.21, -5.3, 31.98], [-9.28, -8.07, 30.27], [-7.13, -2.85, 30.19], [-5.08, -0.24, 41.37], [-7.57, -9.13, 41.42], [-5.25, -2.12, 39.4], [-6.55, -8.58, 38.88], [-4.57, -0.72, 37.24], [-7.28, -9.67, 36.54], [-5.32, -1.98, 35.06], [-6.49, -8.41, 34.21], [-4.55, -0.71, 32.87], [-7.23, -9.74, 31.98], [-5.11, -1.33, 30.46], [-6.68, -8.22, 29.88]], "largest_force_eV_per_A": 0.065}, "notes_on_the_results": {"warnings": ["The joined cell has rearranged, moving an atom of Ga in Ga by 1.4 Å, and another search could end elsewhere."]}, "run_times": ["structure search with the learned potential PET-MAD and D3 (188 atoms): 618 s on 16 vCPUs (AMD EPYC).", "r²SCAN+rVV10 potentials and edges of a bulk crystal in our DFT code (32 atoms): 9 s on 16 vCPUs (AMD EPYC).", "HSE06 band edges of a bulk crystal in our DFT code (32 atoms): 17 s on 60 vCPUs (AMD EPYC).", "r²SCAN+rVV10 relaxation of a slab in our DFT code, 8 runs (60 to 188 atoms): 94 to 2,628 s each on 16 vCPUs (AMD EPYC, Intel Xeon).", "r²SCAN+rVV10 single point of a slab in our DFT code, 3 runs (188 atoms): 222 to 439 s each on 60 vCPUs (AMD EPYC, Intel Xeon).", "r²SCAN+rVV10 single point of a slab in our DFT code, 4 runs (60 to 128 atoms): 67 to 479 s each on 16 vCPUs (Intel Xeon).", "r²SCAN+rVV10 relaxation of a slab in our DFT code (188 atoms): 5,442 s on 16 vCPUs (Intel Xeon)."]}